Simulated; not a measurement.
{"material": "Pnnm CuSe₂(001) on Pmn2₁ Ag₃PS₄(110)", "family": "metals on semiconductors and insulators", "design": {"substrate": "Ag3PS4", "film": "CuSe2", "fit": 1}, "method": "One abrupt interface between two stoichiometric slabs in vacuum, at 0 K, with the film strained to the substrate. Indices are on the axes of each space group's standard setting. Each crystal was relaxed beforehand in r²SCAN+rVV10 in VASP. The learned potential PET-MAD ranked its faces and endings, and with D3 chose the arrangement, and but for magnetic metals and some other magnets set the film's thinning and inner displacements and each slab's far face, which DFT holds as they are. r²SCAN+rVV10 in our DFT code (PAW, 480 eV, dipole correction) relaxed up to 6 Å on each side of the interface, and the same atoms of each slab alone, for up to three pairs of endings. The values are those of the pair with the highest work of separation less the cost of its two cuts, which is the potential's less what the bare slabs gain in DFT. Band edges are those of the unstrained bulk crystals in HSE06, plus any spin–orbit shift from r²SCAN in VASP, lined up by the atoms' potentials in each slab's middle, and followed to the interface along any field there.", "check_against_measurements": {"summary": "The barriers were compared with published measurements on 249 pairs, whatever face was measured and with a pair's two barriers related by its measured gap, and were 0.45 eV off for electrons and 0.53 for holes (root mean square), with the largest misses on wide gaps. Their differences between two substrates under one metal beat predicting none, though for electrons only narrowly without the gaps of over 5 eV, but those between two metals on one substrate didn't: they were 0.44 eV off against 0.38, though 70% of those measured at 0.2 eV or more had the right sign. The works were compared with those of 62 pairs, mostly from liquid drops on ceramics or glass and then raised by 28% (the median by which the solid metals' calculated surface energies exceed their liquids' measured surface tensions), and were 0.76 J/m² too high on average, most of all on nitrides, SiC and diamond, and their differences were worse than predicting none (1.04 against 0.54 J/m²). The dipole is unchecked. Where two metals' barriers were calculated to differ by 0.65 eV or more, the measured difference was typically a third of that, so a ranking of metals is the calculation's, and may not hold in real contacts. The 25 electron barriers that were calculated at 0.6 eV or less, with 1.5 eV or more for holes, were 0.5 eV too low on average. About a fifth of the library was added after this comparison: most of its magnets, ordered alloys and semimetals, every crystal of over 24 atoms, and those with Pr, Nd or a noble gas. Eleven electron barriers with those metals, seven of them Cr's, were then 0.77 eV off, or 0.43 without Cr on BN, which was 2.2 eV too low. Three more were stopped unfinished.", "properties": {"electron barrier": {"bar": "missed, with an error in a change of substrate of 0.63 eV, against a bar of 0.40 and 1.31 for predicting no change", "least_change_taken_as_resolved": "0.65 eV"}, "hole barrier": {"bar": "missed, with an error in a change of substrate of 0.80 eV, against a bar of 0.40 and 1.71 for predicting no change", "least_change_taken_as_resolved": "0.8 eV"}}, "failed": {"a barrier's change between two metals on one substrate": "an error of 0.44 eV, against a bar of 0.40 and 0.38 for predicting no change", "work of separation": "an error in a change of 1.04 J/m², against a bar of 0.45 and 0.54 for predicting no change"}}, "known_limit": "Against measurements of liquid metals on crystals with a gap, this method's works of separation did worse than predicting no change. They are those of ideal, clean faces, and can be many times the measured ones, above all on diamond, SiC and nitrides.", "warnings": ["Nothing tests how far the two crystals would react in time, or whether this interface could be grown. Other faces, endings or oxygen contents can give very different values."], "caution": "Some of these results are doubtful; see the notes after them.", "substrate": {"formula": "Ag3PS4", "space_group": "Pmn2_1", "lattice_lengths_A": [7.557, 6.855, 6.489], "face": "(110)", "cells_in_the_ending": 1, "outer_planes_before_relaxing": "Ag, AgS₂ at 0.4 Å, Ag at 0.9 Å, S at 1.4 Å", "on_the_relaxed_bare_face": "each element's outermost atom lies at a depth of 0.0 Å for S, 0.6 Å for Ag and 1.5 Å for P", "hse06_gap_eV": 2.3, "r2scan_rvv10_gap_without_spin_orbit_coupling_eV": 1.55, "spin_orbit_coupling_included": true, "bare_ionisation_energy_eV": 6.03, "bare_electron_affinity_eV": 3.74}, "film": {"formula": "CuSe2", "space_group": "Pnnm", "lattice_lengths_A": [5.006, 6.195, 3.737], "face": "(001)", "cells_in_the_ending": 1, "outer_planes_before_relaxing": "CuSe₂, CuSe₂ at 1.9 Å", "on_the_relaxed_bare_face": "each element's outermost atom lies at a depth of 0.0 Å for Se and 0.5 Å for Cu", "note": "The lattice lengths are the unstrained crystal's, and the bare levels the strained film's.", "bare_work_function_eV": 5.21}, "fit": "2 cells of CuSe₂(001) on 1 of Ag₃PS₄(110), with [010] along [001], in 66.2 Å² and 122 atoms; the film is strained by +4.7% and +1.9% in the plane and −3.5% along its normal", "values": {"electron_barrier_eV": 1.79, "hole_barrier_eV": 0.51, "work_of_separation_J_per_m2": 0.59, "shortest_distance_across_A": 2.28, "interface_dipole_eV": -0.32}, "standard_errors": {"electron_barrier_eV": 0.2, "hole_barrier_eV": 0.2, "interface_dipole_eV": 0.2}, "definitions": {"electron_barrier_eV": "The substrate's conduction edge less the Fermi level.", "hole_barrier_eV": "The Fermi level less the substrate's valence edge.", "work_of_separation_J_per_m2": "The energy to part the interface into two relaxed slabs, with the film still strained.", "shortest_distance_across_A": "The shortest distance between an atom of the substrate and one of the film.", "interface_dipole_eV": "How far joining raises the film's levels against the substrate's, from where a common vacuum level puts them.", "standard_errors": "Rough allowances for tied endings, a field in a slab, charge in r²SCAN's bands or a semimetal's gap on the k-mesh. They aren't statistical, and leave out the method's own error."}, "search": ["the learned potential PET-MAD, with D3's dispersion, relaxed 32 placings, and has a work of separation of 0.58 J/m² for this one", "Ag₃PS₄ ends, before relaxing and in one cell of its face, in Ag, AgS₂ at 0.4 Å, Ag at 0.9 Å, S at 1.4 Å", "CuSe₂ ends, before relaxing and in one cell of its face, in CuSe₂, CuSe₂ at 1.9 Å"], "other_endings": [], "bonding": "shortest distance across 2.28 Å (Cu–S, the film's atom first); contacts within 1.17 times their covalent radii and 0.7 Å of both atoms' shortest: Cu–S 1.5 per nm² at 2.28 Å, Se–Ag 6.0 per nm² at 2.64–3.08 Å, Cu–Ag 1.5 per nm² at 2.68 Å", "structure": {"cell_A": [[6.489, 0.0, 0.0], [0.0, 10.203, 0.0], [0.0, 0.0, 50.4]], "symbols": "Ag S Ag S Ag S S P P S S Ag S Ag S Ag Ag S Ag S Ag S S P P S S Ag S Ag S Ag Ag S Ag S Ag S S P P S S Ag S Ag S Ag Ag S Ag S Ag S S P P S S Ag S Ag S Ag Ag S Ag S Ag S S P P S S Ag S Ag S Ag Cu Se Se Cu Se Se Cu Se Se Cu Se Se Cu Se Se Cu Se Se Cu Se Se Cu Se Se Cu Se Se Cu Se Se Cu Se Se Cu Se Se Cu Se Se Cu Se Se", "substrate_atoms": 80, "positions_from_the_learned_potential_A": [[0.5, 3.48, 7.41], [2.8, 2.8, 6.82], [3.56, 4.92, 7.82], [5.88, 5.7, 7.32], [0.56, 9.79, 8.83], [2.81, 9.9, 7.84], [5.54, 1.5, 8.13], [3.48, 1.57, 8.31], [0.02, 6.14, 9.21], [2.07, 6.28, 9.27], [5.68, 7.96, 9.71], [3.17, 8.55, 9.87], [2.88, 2.14, 10.22], [0.36, 2.41, 10.2], [5.83, 4.73, 10.57], [3.26, 4.64, 10.85], [6.47, 8.89, 11.91], [2.55, 8.57, 12.27], [3.58, 0.64, 12.27], [6.02, 1.16, 12.32], [0.34, 5.3, 12.76], [2.78, 5.39, 13.28], [5.45, 7.33, 13.63], [3.41, 7.32, 13.64], [0.17, 1.71, 14.2], [2.21, 1.7, 14.21], [6.02, 3.64, 14.57], [3.58, 3.74, 15.08], [2.78, 7.87, 15.53], [0.34, 8.39, 15.57], [5.79, 0.46, 15.58], [3.22, 0.14, 15.93], [6.47, 4.29, 16.99], [2.55, 3.96, 17.34], [3.58, 6.24, 17.35], [6.02, 6.76, 17.39], [0.34, 0.69, 17.84], [2.78, 0.78, 18.36], [5.45, 2.73, 18.71], [3.41, 2.71, 18.72], [0.17, 7.31, 19.28], [2.21, 7.3, 19.29], [6.02, 9.24, 19.64], [3.58, 9.34, 20.16], [2.78, 3.27, 20.61], [0.34, 3.79, 20.65], [5.79, 6.06, 20.66], [3.22, 5.74, 21.01], [6.47, 9.88, 22.06], [2.55, 9.56, 22.42], [3.58, 1.63, 22.43], [6.02, 2.15, 22.47], [0.34, 6.29, 22.92], [2.78, 6.38, 23.43], [5.45, 8.32, 23.79], [3.41, 8.31, 23.8], [0.17, 2.71, 24.35], [2.21, 2.69, 24.37], [6.02, 4.63, 24.72], [3.58, 4.73, 25.24], [2.78, 8.86, 25.68], [0.34, 9.39, 25.73], [5.79, 1.46, 25.73], [3.21, 1.13, 26.1], [6.11, 5.55, 27.16], [2.22, 4.99, 27.29], [3.47, 7.14, 27.57], [5.87, 8.0, 27.68], [6.41, 1.67, 28.23], [2.49, 1.76, 28.45], [5.06, 3.85, 28.69], [2.99, 3.73, 28.74], [0.16, 8.47, 29.55], [2.22, 8.6, 29.38], [5.96, 0.09, 30.16], [3.38, 0.34, 30.59], [2.28, 4.37, 30.53], [6.32, 3.94, 30.88], [6.11, 6.96, 30.85], [3.49, 6.62, 30.48], [0.39, 2.74, 43.12], [4.46, 8.68, 43.58], [2.82, 1.91, 43.58], [3.65, 0.19, 41.92], [6.09, 1.05, 41.72], [1.2, 9.53, 41.72], [0.4, 2.73, 40.02], [4.35, 8.77, 40.01], [2.95, 1.81, 40.01], [3.65, 0.2, 38.21], [6.18, 1.12, 38.21], [1.12, 9.46, 38.21], [0.44, 2.72, 36.37], [4.34, 8.79, 36.43], [2.92, 1.8, 36.43], [3.53, 0.25, 34.59], [6.13, 1.05, 34.64], [1.07, 9.39, 34.52], [0.56, 2.71, 33.17], [4.25, 8.84, 32.96], [2.9, 1.82, 32.73], [0.39, 7.84, 43.12], [4.46, 3.57, 43.58], [2.82, 7.01, 43.58], [3.65, 5.29, 41.92], [6.09, 6.15, 41.72], [1.2, 4.42, 41.72], [0.4, 7.84, 40.02], [4.35, 3.67, 40.01], [2.95, 6.91, 40.01], [3.65, 5.3, 38.21], [6.18, 6.22, 38.21], [1.12, 4.35, 38.21], [0.42, 7.84, 36.39], [4.38, 3.67, 36.43], [2.92, 6.94, 36.48], [3.75, 5.27, 34.58], [6.12, 6.19, 34.65], [1.24, 4.43, 34.66], [0.07, 7.85, 32.9], [4.66, 3.5, 32.87], [2.81, 7.01, 33.06]], "relaxed_positions_A": [[0.5, 3.48, 7.41], [2.8, 2.8, 6.82], [3.56, 4.92, 7.82], [5.88, 5.7, 7.32], [0.56, 9.79, 8.83], [2.81, 9.9, 7.84], [5.54, 1.5, 8.13], [3.48, 1.57, 8.31], [0.02, 6.14, 9.21], [2.07, 6.28, 9.27], [5.68, 7.96, 9.71], [3.17, 8.55, 9.87], [2.88, 2.14, 10.22], [0.36, 2.41, 10.2], [5.83, 4.73, 10.57], [3.26, 4.64, 10.85], [6.47, 8.89, 11.91], [2.55, 8.57, 12.27], [3.58, 0.64, 12.27], [6.02, 1.16, 12.32], [0.34, 5.3, 12.76], [2.78, 5.39, 13.28], [5.45, 7.33, 13.63], [3.41, 7.32, 13.64], [0.17, 1.71, 14.2], [2.21, 1.7, 14.21], [6.02, 3.64, 14.57], [3.58, 3.74, 15.08], [2.78, 7.87, 15.53], [0.34, 8.39, 15.57], [5.79, 0.46, 15.58], [3.22, 0.14, 15.93], [6.47, 4.29, 16.99], [2.55, 3.96, 17.34], [3.58, 6.24, 17.35], [6.02, 6.76, 17.39], [0.34, 0.69, 17.84], [2.78, 0.78, 18.36], [5.45, 2.73, 18.71], [3.41, 2.71, 18.72], [0.17, 7.31, 19.28], [2.21, 7.3, 19.29], [6.02, 9.24, 19.64], [3.58, 9.34, 20.16], [2.78, 3.27, 20.61], [0.34, 3.79, 20.65], [5.79, 6.06, 20.66], [3.22, 5.74, 21.01], [6.47, 9.88, 22.06], [2.55, 9.56, 22.42], [3.58, 1.63, 22.43], [6.02, 2.15, 22.47], [0.34, 6.29, 22.92], [2.78, 6.38, 23.43], [5.45, 8.32, 23.79], [3.41, 8.31, 23.8], [0.17, 2.71, 24.35], [2.21, 2.69, 24.37], [6.02, 4.63, 24.72], [3.58, 4.73, 25.24], [2.78, 8.86, 25.68], [0.34, 9.39, 25.73], [5.79, 1.46, 25.73], [3.22, 1.14, 26.1], [6.16, 5.56, 27.12], [2.24, 4.99, 27.31], [3.46, 7.15, 27.52], [5.87, 8.0, 27.66], [6.44, 1.71, 28.21], [2.51, 1.77, 28.45], [5.08, 3.88, 28.7], [3.01, 3.73, 28.76], [0.16, 8.48, 29.53], [2.22, 8.6, 29.39], [5.99, 0.11, 30.15], [3.43, 0.34, 30.56], [2.3, 4.35, 30.57], [6.34, 3.88, 30.86], [6.1, 6.96, 30.82], [3.52, 6.63, 30.45], [0.39, 2.74, 43.15], [4.46, 8.67, 43.62], [2.82, 1.91, 43.61], [3.65, 0.19, 41.96], [6.09, 1.05, 41.76], [1.2, 9.52, 41.76], [0.4, 2.73, 40.05], [4.35, 8.77, 40.05], [2.94, 1.81, 40.05], [3.65, 0.19, 38.24], [6.18, 1.12, 38.24], [1.11, 9.45, 38.24], [0.44, 2.71, 36.38], [4.33, 8.8, 36.44], [2.92, 1.79, 36.43], [3.55, 0.22, 34.62], [6.17, 1.05, 34.63], [1.07, 9.37, 34.54], [0.62, 2.69, 33.14], [4.27, 8.8, 32.97], [2.96, 1.8, 32.74], [0.39, 7.84, 43.15], [4.46, 3.57, 43.62], [2.82, 7.01, 43.61], [3.65, 5.29, 41.96], [6.09, 6.15, 41.76], [1.2, 4.42, 41.76], [0.4, 7.83, 40.05], [4.35, 3.67, 40.05], [2.94, 6.91, 40.05], [3.65, 5.29, 38.24], [6.18, 6.22, 38.24], [1.11, 4.35, 38.24], [0.43, 7.83, 36.4], [4.38, 3.66, 36.42], [2.93, 6.93, 36.47], [3.74, 5.28, 34.6], [6.14, 6.19, 34.67], [1.23, 4.42, 34.69], [0.1, 7.83, 32.87], [4.69, 3.48, 32.89], [2.83, 6.99, 33.05]], "largest_force_eV_per_A": 0.015}, "notes_on_the_results": {"warnings": ["The Fermi level has reached r²SCAN's own valence band, whose carriers hold it back, so the barriers are less sure. The edges are read just behind the relaxed atoms."]}, "run_times": ["structure search with the learned potential PET-MAD and D3 (122 atoms): 214 s on 16 vCPUs (Intel Xeon).", "r²SCAN+rVV10 potentials and edges of a bulk crystal in our DFT code (16 atoms): 18 s on 16 vCPUs (Intel Xeon).", "HSE06 band edges of a bulk crystal in our DFT code (16 atoms): 8 s on 16 vCPUs (AMD EPYC).", "r²SCAN+rVV10 relaxation of a slab in our DFT code, 3 runs (42 to 122 atoms): 79 to 830 s each on 16 vCPUs (Intel Xeon).", "r²SCAN+rVV10 single point of a slab in our DFT code, 3 runs (42 to 122 atoms): 72 to 611 s each on 16 vCPUs (Intel Xeon)."]}